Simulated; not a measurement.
{"formula": "Sr3LaP3", "space_group": "P2_13", "property": "dielectric response", "method": {"name": "r²SCAN perturbation theory for the field, and r²SCAN+rVV10 finite displacements for the vibrations, at 0 K", "program": "dft", "known_error": "In our tests against measurements, in r²SCAN, electronic permittivities of main-group and closed-shell compounds were typically 4% too high (65 crystals), and static ones from 20 to 40 were 16% off (20, mostly measured at room temperature)."}, "notes": ["The indices and the reflectance, at normal incidence, hold well below the gap and above the vibrations, and the polarisability is by Clausius and Mossotti's relation.", "Tensors have x along a and y in the plane of a and b, and a Born tensor is that of the atom at its site's listed position, with a row for each direction of the field. An element's sites are numbered in the structure's order.", "The listed frequencies are harmonic, at Γ and transverse, with each degenerate set given once. Stability away from Γ wasn't calculated.", "The static permittivity is for a cell that keeps its shape, so it leaves out any part from a piezoelectric strain.", "The remaining notes are on the crystal's structure and ground state.", "The gap in r²SCAN+rVV10 is typically 20 to 30% too narrow, by our tests."], "values": {"static_permittivity": 23.1, "electronic_permittivity": 8.69, "ionic_permittivity": 14.5, "refractive_index": 2.95, "principal_refractive_indices": [2.948, 2.948, 2.948], "birefringence": 0.0, "reflectance_below_the_gap": 0.243, "electronic_polarisability_Å3_per_formula_unit": 33.2, "static_permittivity_tensor": [[23.1, 0, 0], [0, 23.1, 0], [0, 0, 23.1]], "electronic_permittivity_tensor": [[8.69, 0, 0], [0, 8.69, 0], [0, 0, 8.69]], "born_charges_e": [{"site": "Sr1", "mean": 2.22, "tensor": [[2.22, 0.25, 0.24], [0.24, 2.22, 0.25], [0.25, 0.24, 2.22]]}, {"site": "Sr2", "mean": 2.19, "tensor": [[2.19, -0.06, 0.06], [0.06, 2.19, -0.06], [-0.06, 0.06, 2.19]]}, {"site": "Sr3", "mean": 2.45, "tensor": [[2.45, 0.11, 0.03], [0.03, 2.45, 0.11], [0.11, 0.03, 2.45]]}, {"site": "La", "mean": 3.89, "tensor": [[3.89, 0.02, 0.19], [0.19, 3.89, 0.02], [0.02, 0.19, 3.89]]}, {"site": "P", "mean": -3.58, "tensor": [[-4.17, -0.18, 0.38], [-0.26, -3.14, 0.21], [0.44, 0.04, -3.44]]}], "infrared_active_frequencies_cm-1": [61, 74, 78, 85, 107, 108, 120, 126, 137, 143, 153, 156, 164, 168, 220, 234, 248, 254, 257, 273], "permittivity_that_each_adds": [0.05, 0.49, 0.03, 0.04, 0.45, 1.84, 0.01, 0.0, 0.01, 0.69, 6.15, 1.0, 0.0, 0.27, 2.57, 0.03, 0.52, 0.23, 0.0, 0.07], "other_optical_frequencies_cm-1": [56, 69, 78, 92, 100, 118, 136, 153, 166, 179, 226, 233, 242, 244], "highest_polar_longitudinal_frequency_cm-1": 297}, "structure": {"cell": {"a": 9.18}, "sites": [["Sr", "4a", 0.0658, 0.0658, 0.0658], ["Sr", "4a", 0.5692, 0.5692, 0.5692], ["Sr", "4a", 0.8138, 0.8138, 0.8138], ["La", "4a", 0.3126, 0.3126, 0.3126], ["P", "12b", 0.0079, 0.2505, 0.3783]], "relaxed_in": "r²SCAN+rVV10", "starting_structure": "a guess, made by putting other elements into another crystal's structure, and relaxing or resizing it with learned potentials"}, "ground_state": {"method": "r²SCAN+rVV10", "program": "dft", "energy_above_hull_meV_per_atom": 7, "magnetic_order": "none"}, "notes_on_the_results": {"notes": ["Of the 14.5 that the ions add to the mean permittivity, 6.15 comes from the vibration at 153 cm⁻¹ (kinetic energy 61% P and 30% Sr), 2.57 from that at 220 cm⁻¹ (89% P) and 1.84 from that at 108 cm⁻¹ (73% Sr, 16% P and 10% La). The lowest vibration that adds 0.1 or more is at 74 cm⁻¹ (58% La and 35% Sr), and adds 0.49. The polar vibrations' mean frequency, weighted by what each adds and taken over inverse squares, is 142 cm⁻¹.", "The lowest optical vibration's kinetic energy is 59% La and 33% Sr, and the highest one's 95% P.", "The remaining notes are on the crystal's structure and ground state.", "The crystal lies 7 meV per atom above another structure of this formula, one from our own calculations in space group R3c."]}, "run_times": {"this_property": ["r²SCAN+rVV10 finite-difference Γ-point phonons with their ground state (28 atoms, 3×3×3 k-mesh): 4.9 min on 16 vCPUs (Intel Xeon).", "r²SCAN DFPT permittivity and Born charges with their ground state (28 atoms, 3×3×3 k-mesh, further k-points of its own for the field's response): 30 s on 16 vCPUs (AMD EPYC).", "Together these used 86 vCPU-minutes."]}}